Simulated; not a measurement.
{"formula": "NaPdPb", "space_group": "Fmmm", "property": "orbital make-up of the electronic states", "method": {"name": "r²SCAN, with Löwdin's projections of the states", "program": "our DFT code", "known_error": "In our tests on 61 crystals, our DFT code and VASP agreed within 0.05 eV on a centre and 1 point on a share nine times in ten, but another choice of orbitals often changes a share by 10 to 60% of itself, and typically moves a centre by 0.1 eV, or by 0.3 for an early metal's d and 0.7 for a metal's p."}, "notes": ["Our DFT code projects the states on free atoms' orbitals, made orthogonal by Löwdin's method, and our own script averages over energy, so counts and shares are approximate.", "A shell's centre is the mean energy of the middle 80% of its filled states, over all its element's atoms, and its marks are the means around their 10% and 90% points. Its count includes its share of the bonds, so a formally empty shell has one too.", "Energies are from the Fermi level, and states are counted down to −12 eV, or −17 for Pb 6s and Pb 6p. A shell may have gaps between its marks, so its centre is a mean and needn't be a level. Weight in a distant band can pull a mark far out, and the centre too.", "Densities of states are of both spins, and are converged to about 5%, except beside narrow peaks and in dips. Those at the Fermi level are averaged over about 0.1 eV, so beside a steep edge they take in its tail.", "The rest of the states lies in shells that aren't named, such as most elements' outer s, or in no orbital, as between the atoms. Most metals' empty p shells aren't projected on, so their neighbours' counts and shares take in part of that weight.", "These states are calculated without spin–orbit coupling, which would split Pb 6p."], "caution": "The crystal's structure or ground state is in some doubt; see the notes after the results.", "values": {"filled_shells": {"Pd 4d": {"electrons_per_atom": 9.4, "centre_eV": -2.83, "lower_mark_eV": -4.0, "upper_mark_eV": -1.7}, "Pb 6s": {"electrons_per_atom": 1.7, "centre_eV": -8.65, "lower_mark_eV": -10.2, "upper_mark_eV": -3.4}, "Pb 6p": {"electrons_per_atom": 2.7, "centre_eV": -2.61, "lower_mark_eV": -5.3, "upper_mark_eV": -0.4}}, "states_at_the_fermi_level_per_eV_per_atom": 0.4, "mean_states_per_eV_per_atom_in_ranges_from_the_fermi_level": {"−1.5 to 0 eV": 0.39, "−0.3 to 0 eV": 0.39, "0 to 0.3 eV": 0.4, "0 to 1.5 eV": 0.31}, "shares_at_the_fermi_level_percent": {"Pb 6p": 56, "Pd 4d": 25, "Pb 6s": 4, "the rest": 14}, "states_at_the_fermi_level_per_eV_per_atom_of_its_element": {"Pd 4d": 0.3, "Pb 6s": 0.054, "Pb 6p": 0.68}}, "structure": {"cell": {"a": 5.734, "b": 9.082, "c": 10.289}, "sites": [["Na", "8h", 0, 0.1727, 0], ["Pd", "8f", 0.25, 0.25, 0.25], ["Pb", "8i", 0, 0, 0.3365]], "relaxed_in": "r²SCAN", "starting_structure": "a guess, made by putting other elements into another crystal's structure, and relaxing or resizing it with learned potentials"}, "ground_state": {"method": "r²SCAN", "program": "our DFT code", "energy_above_hull_meV_per_atom": 0, "magnetic_order": "none"}, "notes_on_the_results": {"notes": ["Within 1.5 eV of the Fermi level the density of states, per eV and atom and averaged over about 0.1 eV, is highest (0.61) at −1.45 eV. Within 1.5 eV of the Fermi level it is lowest (0.24) at +0.80 eV.", "The remaining notes are on the crystal's structure and ground state.", "Learned potentials relaxed some other structures of this formula and put them higher, and DFT didn't calculate them, so one may still be lower."]}, "run_times": {"this_property": ["Our DFT code, r²SCAN single point with density of states (6 atoms, 8×8×8 k-mesh, 15×15×15 k-mesh for the density of states): 31 s on 16 vCPUs (Intel Xeon)."]}}